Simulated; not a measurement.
{"material": "amorphous As₅₈Se₄₂", "family": "chalcogenide glasses", "design": {"Ge": 0, "As": 58, "Sb": 0, "Si": 0, "Ga": 0, "chalcogens": {"Se": 100}}, "nominal_atomic_percent": {"As": 58, "Se": 42.0}, "method": "One small cell of this glass, which a learned potential quenched from the melt. r²SCAN-D3 in the DFT code relaxed the atoms without spin, in a cell whose volume the potential had set, and HSE06 was run on the result. A gap lies between a cell's highest filled and lowest empty levels at Γ. The gap without tail states leaves about four orbitals per hundred atoms out of each band. The formation energy is from the elements' crystals, with no correction. The quench is many orders of magnitude faster than any real melt's, and the glass has no hydrogen or pores, so a deposited film may be denser or lighter. This composition may crystallise or unmix when it is really melted. In tests r²SCAN-D3 lowered the potential's resting cells by 20 to 75 meV/atom, so the potential's structures are approximate.", "check_against_measurements": "None of these values has been checked against measurements.", "atoms_in_the_cell": {"As": 46, "Se": 33}, "shows_crystalline_order": false, "formation_energy_ev_per_atom": 0.042, "r2scan_gap_ev": 0.572, "r2scan_gap_without_tail_states_ev": 1.453, "hse06_gap_ev": 0.892, "hse06_gap_without_tail_states_ev": 1.9, "relaxation": {"converged": true, "steps": 14, "energy_change_ev": -1.822, "largest_force_left_ev_per_angstrom": 0.054}, "structure_from_the_learned_potential": {"cubic_cell_side_angstrom": 13.262, "positions_angstrom": {"As": [[0.034, 8.107, 8.986], [5.138, 5.85, 10.697], [10.32, 9.824, 13.239], [1.132, 3.812, 11.68], [11.81, 4.877, 1.912], [8.97, 8.581, 5.121], [6.517, 10.851, 4.687], [2.017, 10.67, 10.71], [3.804, 8.905, 7.176], [7.4, 12.066, 13.013], [12.314, 11.771, 2.113], [10.229, 4.216, 4.061], [9.082, 12.537, 11.198], [5.275, 8.692, 5.122], [4.543, 11.497, 1.744], [8.413, 10.711, 6.318], [1.625, 8.85, 5.931], [2.243, 0.636, 6.305], [2.669, 11.67, 3.405], [12.41, 3.706, 9.014], [0.113, 0.073, 5.103], [6.627, 5.001, 8.857], [1.08, 2.311, 9.688], [10.889, 2.436, 12.319], [13.19, 8.476, 1.874], [3.569, 9.665, 0.325], [1.229, 13.02, 1.86], [7.04, 8.79, 11.935], [6.778, 5.373, 3.675], [12.381, 4.387, 5.299], [4.456, 5.371, 0.616], [0.991, 6.743, 7.097], [4.527, 11.153, 10.676], [12.773, 10.248, 0.204], [6.327, 1.624, 7.952], [2.994, 3.396, 8.528], [6.82, 3.907, 5.685], [4.111, 3.651, 2.381], [10.635, 0.023, 12.994], [10.919, 7.168, 2.071], [6.585, 3.302, 2.279], [9.861, 1.026, 5.836], [4.777, 11.895, 8.334], [7.303, 6.299, 11.832], [2.539, 8.119, 2.006], [0.073, 10.092, 7.443]], "Se": [[2.238, 6.294, 0.456], [11.901, 6.548, 6.209], [10.496, 7.429, 12.99], [3.947, 0.079, 0.294], [8.471, 6.289, 9.757], [4.378, 5.447, 3.952], [3.736, 6.571, 7.541], [5.991, 0.681, 12.476], [1.585, 11.592, 8.521], [2.018, 8.309, 10.294], [6.738, 1.957, 4.249], [4.611, 3.871, 11.994], [7.067, 7.551, 6.251], [7.885, 9.528, 3.191], [7.254, 2.869, 9.773], [8.8, 0.021, 1.297], [10.343, 1.869, 3.623], [10.125, 10.385, 10.905], [12.751, 9.988, 3.679], [7.063, 12.645, 8.51], [5.649, 8.499, 0.618], [4.147, 1.077, 8.891], [0.404, 5.137, 3.389], [12.639, 5.251, 10.867], [11.038, 1.936, 9.962], [2.331, 3.066, 6.238], [9.088, 4.172, 6.41], [5.474, 9.021, 10.114], [0.637, 1.59, 3.305], [13.175, 2.309, 13.112], [12.108, 1.245, 6.783], [10.05, 11.971, 5.079], [3.827, 0.165, 4.539]]}}, "structure_relaxed_by_dft": {"cubic_cell_side_angstrom": 13.262, "positions_angstrom": {"As": [[0.079, 8.392, 9.294], [5.147, 5.628, 10.905], [10.25, 9.717, 13.029], [1.311, 4.045, 11.291], [11.784, 4.738, 1.584], [9.27, 8.743, 4.897], [6.7, 10.816, 4.263], [2.246, 10.597, 11.115], [4.215, 8.993, 7.164], [7.587, 12.265, 13.222], [12.122, 11.675, 1.956], [10.005, 4.713, 4.511], [9.134, 12.594, 11.215], [5.51, 8.754, 5.013], [4.285, 11.501, 1.653], [8.605, 10.938, 5.886], [1.892, 9.0, 6.222], [2.044, 0.504, 6.322], [2.397, 11.431, 3.26], [12.276, 3.667, 8.782], [13.235, 0.011, 5.009], [6.738, 4.665, 9.211], [1.206, 2.564, 9.279], [11.484, 2.397, 12.156], [13.146, 8.482, 1.715], [3.52, 9.483, 0.411], [1.008, 12.905, 1.755], [6.986, 8.646, 12.38], [6.65, 5.178, 3.62], [12.313, 4.797, 5.471], [4.382, 5.056, 0.837], [0.961, 6.989, 7.411], [4.695, 11.11, 10.773], [12.681, 10.244, 0.002], [6.405, 1.534, 8.188], [3.181, 3.464, 8.053], [6.676, 4.174, 5.922], [3.823, 3.438, 2.618], [10.823, 0.076, 12.938], [11.011, 6.966, 1.65], [6.282, 2.847, 2.723], [9.65, 1.159, 5.557], [4.481, 11.662, 8.368], [7.226, 6.172, 12.196], [2.357, 7.983, 2.058], [0.348, 10.292, 7.698]], "Se": [[2.2, 6.145, 0.509], [12.074, 7.048, 6.312], [10.53, 7.374, 12.584], [3.691, 0.004, 0.108], [8.446, 6.096, 10.106], [4.242, 5.422, 3.98], [4.405, 6.736, 7.666], [5.934, 0.715, 12.828], [1.442, 11.845, 9.107], [2.281, 8.396, 10.221], [6.359, 1.948, 4.971], [4.48, 3.649, 12.136], [7.4, 7.687, 6.072], [8.168, 9.418, 2.875], [7.454, 2.515, 10.118], [8.888, 0.792, 0.91], [10.059, 2.484, 3.573], [9.983, 10.423, 10.73], [12.588, 9.855, 3.566], [6.836, 12.423, 8.398], [5.537, 8.397, 1.073], [4.108, 1.362, 8.946], [0.106, 5.194, 3.316], [12.457, 5.118, 10.697], [11.401, 1.649, 9.888], [2.421, 2.844, 5.861], [9.001, 4.244, 6.66], [5.596, 8.915, 10.449], [0.406, 1.473, 3.132], [0.575, 2.22, 12.736], [11.924, 1.269, 6.532], [9.769, 12.367, 4.291], [3.609, 12.974, 4.633]]}}, "run_times": ["a learned potential's quench at 0.5 K/ps in LAMMPS, 4 melts to a run, 4 runs (400 atoms): 6,611 to 7,627 s each on 4 vCPUs (AMD EPYC).", "a learned potential's quench of 6 small cells in LAMMPS (79 atoms): 318 s on 4 vCPUs (AMD EPYC).", "r²SCAN-D3 relaxation, 6 runs (79 to 80 atoms): 133 to 863 s each on 16 vCPUs (AMD EPYC, Intel Xeon).", "r²SCAN-D3 single point, 6 runs (79 to 80 atoms): 10 to 23 s each on 16 vCPUs (AMD EPYC, Intel Xeon).", "HSE06 single point, 6 runs (79 to 80 atoms): 29 to 68 s each on 16 vCPUs (AMD EPYC, Intel Xeon)."]}